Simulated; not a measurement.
{"series": "A film of wurtzite Al₀.₆₇Sc₀.₃₃N (0001), 8 cation planes thick, at the polar bulk's lattice, between Ti-ended TiN(111) electrodes, polarised upwards, with one N vacancy", "what_changes": "the defect's depth, from the bottom", "about": "These values are gathered from the members' own records, and the series may have further members that aren't given here. A pair of members is compared in the methods that have both. The methods disagree on it if two put it in opposite orders, each by more than any stated margin, and it's otherwise too close to tell if one is within that margin. Signs are counted likewise. A percentage is null where the mean size is within the margin. Agreement between methods doesn't show that they're right.", "quantities": [{"quantity": "the energy to make the defect, in eV, against half of N₂", "methods_and_checks": ["Each is a shorted, periodic stack at 0 K, relaxed in r²SCAN+rVV10 in VASP from one domain, with interfaces that the learned potential PET-MAD proposed. The other methods are single points on that structure. The electrodes are strained onto the film, by amounts and in cells that can differ between members. An alloy is one ordered arrangement. A stack with an electrode of pure Fe, Co or Ni has collinear spin, and any other has no spin, even if it's magnetic. A defect can trade electrons with the electrodes, and a charged one is then a sheet of charge, which can cost more than a dilute one would. These energies have no measured values to be checked against. Faces of nearly the same energy can have very different barriers, and the search can miss a lower one. Between HfO₂, Hf₀.₅Zr₀.₅O₂ and ZrO₂ on one electrode, beyond the usual shift between those films, 30% of the barriers differed by over 0.25 eV (14% of their mean), and the worst by 2.5 eV, which can reverse the change on switching. So such a difference may come from the face that was found, and not from the film or electrode."], "members": [{"member": "in the outermost layer at the bottom face", "note": "There is one in 55 Å², and the emptied site is -0.2 Å above the bottom cation plane.", "r²SCAN+rVV10": 3.5, "PBEsol": 3.08, "LDA": 3.56, "RPBE": 2.51}, {"member": "in the layer of cation plane 2", "note": "There is one in 55 Å², and the emptied site is 2.2 Å above the bottom cation plane.", "r²SCAN+rVV10": 5.03, "PBEsol": 4.47, "LDA": 4.97, "RPBE": 3.81}, {"member": "in the layer of cation plane 3", "note": "There is one in 55 Å², and the emptied site is 4.5 Å above the bottom cation plane.", "r²SCAN+rVV10": 4.96, "PBEsol": 4.39, "LDA": 4.87, "RPBE": 3.77}, {"member": "in the layer of cation plane 4", "note": "There is one in 55 Å², and the emptied site is 7.0 Å above the bottom cation plane.", "r²SCAN+rVV10": 4.97, "PBEsol": 4.41, "LDA": 4.88, "RPBE": 3.83}, {"member": "in the layer of cation plane 5", "note": "There is one in 55 Å², and the emptied site is 9.3 Å above the bottom cation plane.", "r²SCAN+rVV10": 4.9, "PBEsol": 4.34, "LDA": 4.77, "RPBE": 3.84}, {"member": "in the layer of cation plane 6", "note": "There is one in 55 Å², and the emptied site is 11.8 Å above the bottom cation plane.", "r²SCAN+rVV10": 4.7, "PBEsol": 4.15, "LDA": 4.58, "RPBE": 3.66}, {"member": "in the layer of cation plane 7", "note": "There is one in 55 Å², and the emptied site is 14.6 Å above the bottom cation plane.", "r²SCAN+rVV10": 4.42, "PBEsol": 3.91, "LDA": 4.37, "RPBE": 3.35}, {"member": "in the outermost layer at the top face", "note": "There is one in 55 Å², and the emptied site is 16.9 Å above the bottom cation plane.", "r²SCAN+rVV10": 3.37, "PBEsol": 2.92, "LDA": 3.33, "RPBE": 2.4}], "agreement": {"margin": 0.05, "all methods": {"on_each_member's_sign": {"agree": 8, "disagree": 0}, "on_each_pair's_order": {"agree": 22, "disagree": 1, "too_close_to_tell": 5}}, "PBEsol against r²SCAN+rVV10": {"on_each_member's_sign": {"agree": 8, "disagree": 0}, "on_each_pair's_order": {"agree": 26, "disagree": 0, "too_close_to_tell": 2}, "mean_difference": -0.523, "mean_absolute_difference_as_percent_of_the_mean_size": 11.7, "mean_absolute_difference_in_changes_between_members_as_percent_of_their_mean_size": 8.5}, "LDA against r²SCAN+rVV10": {"on_each_member's_sign": {"agree": 8, "disagree": 0}, "on_each_pair's_order": {"agree": 27, "disagree": 0, "too_close_to_tell": 1}, "mean_difference": -0.065, "mean_absolute_difference_as_percent_of_the_mean_size": 1.8, "mean_absolute_difference_in_changes_between_members_as_percent_of_their_mean_size": 9.0}, "RPBE against r²SCAN+rVV10": {"on_each_member's_sign": {"agree": 8, "disagree": 0}, "on_each_pair's_order": {"agree": 22, "disagree": 1, "too_close_to_tell": 5}, "mean_difference": -1.08, "mean_absolute_difference_as_percent_of_the_mean_size": 24.2, "mean_absolute_difference_in_changes_between_members_as_percent_of_their_mean_size": 14.7}}}]}